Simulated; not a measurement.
{"formula": "TlRhCl6", "space_group": "C2", "property": "orbital make-up of the electronic states", "method": {"name": "r²SCAN+rVV10, with Löwdin's projections of the states", "program": "our DFT code", "known_error": "In our tests on 61 crystals, our DFT code and VASP agreed within 0.05 eV on a centre and 1 point on a share nine times in ten, but another choice of orbitals often changes a share by 10 to 60% of itself, and typically moves a centre by 0.1 eV, or by 0.3 for an early metal's d and 0.7 for a metal's p."}, "notes": ["Our DFT code projects the states on free atoms' orbitals, made orthogonal by Löwdin's method, and our own script averages over energy, so counts and shares are approximate.", "A shell's centre is the mean energy of the middle 80% of its filled states, over all its element's atoms, and its marks are the means around their 10% and 90% points. Its count includes its share of the bonds, so a formally empty shell has one too.", "Energies are from the valence-band top, and states are counted down to −12 eV, or −17 for Tl 6s, Tl 6p and Cl 3p. A shell may have gaps between its marks, so its centre is a mean and needn't be a level. Weight in a distant band can pull a mark far out, and the centre too.", "The shares of the highest filled and the lowest empty state are means over any states that are degenerate with them. Those within 0.3 eV can differ, since a flatter band nearby can outweigh that state.", "The rest of the states lies in shells that aren't named, such as most elements' outer s, or in no orbital, as between the atoms. Most metals' empty p shells aren't projected on, so their neighbours' counts and shares take in part of that weight.", "These states are calculated without spin–orbit coupling, which would split Tl 6p.", "The remaining notes are on the crystal's structure and ground state.", "In our tests on compounds of Rh, Ir, Pd, Pt or Au with oxygen or a halogen, the gap in r²SCAN+rVV10 was typically 30 to 50% narrower than HSE06's, which may itself be too wide."], "values": {"filled_shells": {"Tl 6s": {"electrons_per_atom": 1.1, "centre_eV": -6.08, "lower_mark_eV": -11.9, "upper_mark_eV": -2.3}, "Tl 6p": {"electrons_per_atom": 1.3, "centre_eV": null, "lower_mark_eV": null, "upper_mark_eV": -1.8}, "Rh 4d": {"electrons_per_atom": 7.6, "centre_eV": -2.26, "lower_mark_eV": -4.5, "upper_mark_eV": -0.2}, "Cl 3p": {"electrons_per_atom": 5.3, "centre_eV": -2.55, "lower_mark_eV": -4.6, "upper_mark_eV": -0.9}}, "shares_within_0.3_eV_of_the_valence_band_top_percent": {"Rh 4d": 53, "Cl 3p": 45, "Tl 6p": 1, "the rest": 1}, "shares_within_0.3_eV_of_the_conduction_band_bottom_percent": {"Cl 3p": 48, "Tl 6s": 33, "Rh 4d": 14, "Tl 6p": 1, "the rest": 4}, "shares_of_the_highest_filled_state_percent": {"Cl 3p": 50, "Rh 4d": 48, "the rest": 1}, "shares_of_the_lowest_empty_state_percent": {"Cl 3p": 46, "Tl 6s": 40, "Rh 4d": 6, "the rest": 8}}, "structure": {"cell": {"a": 6.378, "b": 10.988, "c": 6.069, "beta": 110.1}, "sites": [["Tl", "2a", 0, 0, 0], ["Rh", "2a", 0, 0.3334, 0], ["Cl", "4c", 0.2253, 0.1839, 0.2424], ["Cl", "4c", 0.2234, 0.3322, 0.7659], ["Cl", "4c", 0.2259, 0.4834, 0.2403]], "relaxed_in": "r²SCAN+rVV10", "starting_structure": "a guess, made by putting other elements into another crystal's structure, and relaxing or resizing it with learned potentials"}, "ground_state": {"method": "r²SCAN+rVV10", "program": "our DFT code", "energy_above_hull_meV_per_atom": 0, "magnetic_order": "none"}, "notes_on_the_results": {"notes": ["Part of Tl 6p lies far down, among the s bands, which pull its lower mark down to −15.1 eV, and can pull its centre too, which comes out at −7.84 eV, so neither is given as a value."]}, "run_times": {"this_property": ["Our DFT code, r²SCAN+rVV10 single point with density of states (8 atoms, 5×5×5 k-mesh, 1,210-point k-mesh for the density of states): 25 s on 16 vCPUs (AMD EPYC)."]}}